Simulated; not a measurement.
{"material": "Amm2 BaTiO₃(010) on Fm-3m LuN(100)", "family": "junctions of semiconductors and insulators", "design": {"substrate": "LuN", "film": "BaTiO3 Amm2", "fit": 1}, "method": "One abrupt interface between two stoichiometric slabs in vacuum, at 0 K, with the film strained to the substrate. Indices are on the axes of each space group's standard setting. Each crystal was relaxed beforehand in r²SCAN+rVV10 in VASP. The learned potential PET-MAD ranked its faces and endings, and with D3 chose the arrangement, and but for magnetic metals and some other magnets set the film's thinning and inner displacements and each slab's far face, which DFT holds as they are. r²SCAN+rVV10 in our DFT code (PAW, 480 eV, dipole correction) relaxed up to 6 Å on each side of the interface, and the same atoms of each slab alone, for up to three pairs of endings. The values are those of the pair with the highest work of separation less the cost of its two cuts, which is the potential's less what the bare slabs gain in DFT. Band edges are those of the unstrained bulk crystals in HSE06, plus any spin–orbit shift from r²SCAN in VASP, lined up by the atoms' potentials in each slab's middle, and followed to the interface along any field there.", "check_against_measurements": {"summary": "The valence offsets were compared with published measurements on 103 pairs, whatever face was measured, and the conduction offsets on 40, many of them derived from measured gaps. They were 0.91 and 0.93 eV off (root mean square). Half of the valence offsets were within 0.38 eV, but 19 missed by over 1 eV, and the worst by 3.9 eV. Sorted afterwards, those with a face that is said to be made neutral by a partly filled plane, or with a warning of a field, did no better than predicting no change, and those with a gap of over 6 eV were about 1.2 eV off. The work and the dipole are unchecked. About a fifth of the library was added after this comparison: most of its magnets, ordered alloys and semimetals, every crystal of over 24 atoms, and those with Pr, Nd or a noble gas.", "properties": {"valence offset": {"bar": "missed, with a mean error in a change of 0.92 eV, against a bar of 0.35 and 1.76 for predicting no change", "least_change_taken_as_resolved": "0.95 eV"}, "conduction offset": {"bar": "missed, with a mean error in a change of 0.70 eV, against a bar of 0.35 and 1.42 for predicting no change", "least_change_taken_as_resolved": "0.95 eV"}}}, "known_limit": "Where our DFT code holds a lanthanide's 4f shell in the core, it uses pslibrary's PAW files with an added f projector. That projector was set by agreement with VASP, so a repeat in VASP isn't wholly independent.", "warnings": ["The 4f electrons of Lu are held in the core, as for a trivalent atom, by pslibrary's PAW files with an added f projector that was set by agreement with VASP.", "Nothing tests how far the two crystals would react in time, or whether this interface could be grown. Other faces, endings or oxygen contents can give very different values."], "caution": "Some of these results are doubtful; see the notes after them.", "substrate": {"formula": "LuN", "space_group": "Fm-3m", "lattice_lengths_A": [4.716, 4.716, 4.716], "face": "(100)", "cells_in_the_ending": 1, "outer_planes_before_relaxing": "LuN, LuN at 2.4 Å", "on_the_relaxed_bare_face": "each element's outermost atom lies at a depth of 0.0 Å for Lu and 0.0 Å for N", "hse06_gap_eV": 1.06, "r2scan_rvv10_gap_without_spin_orbit_coupling_eV": 0.58, "spin_orbit_coupling_included": true, "bare_ionisation_energy_eV": 3.94, "bare_electron_affinity_eV": 2.88}, "film": {"formula": "BaTiO3", "space_group": "Amm2", "lattice_lengths_A": [3.972, 5.668, 5.683], "face": "(010)", "cells_in_the_ending": 1, "outer_planes_before_relaxing": "O, BaTiO at 1.4 Å, O₂ at 2.8 Å (the cut goes through a plane of O₂, and leaves it partly filled, with O)", "on_the_relaxed_bare_face": "each element's outermost atom lies at a depth of 0.0 Å for O, 1.0 Å for Ba and 1.3 Å for Ti", "note": "The lattice lengths are the unstrained crystal's, and the bare levels the strained film's.", "hse06_gap_eV": 3.52, "r2scan_rvv10_gap_without_spin_orbit_coupling_eV": 2.44, "spin_orbit_coupling_included": true, "bare_ionisation_energy_eV": 7.06, "bare_electron_affinity_eV": 3.54}, "fit": "3 cells of BaTiO₃(010) on 6 of LuN(100), with [10-1] along [011], in 66.7 Å² and 225 atoms; the film is strained by +2.5% and −3.9% in the plane and +0.5% along its normal", "values": {"valence_offset_eV": -3.3, "conduction_offset_eV": -0.85, "work_of_separation_J_per_m2": 1.03, "shortest_distance_across_A": 2.18, "interface_dipole_eV": -0.18, "alignment": "staggered (type II), with the lower conduction edge in BaTiO₃ and the higher valence edge in LuN"}, "standard_errors": {"valence_offset_eV": 0.2, "conduction_offset_eV": 0.2, "interface_dipole_eV": 0.2}, "definitions": {"valence_offset_eV": "The film's valence edge less the substrate's.", "conduction_offset_eV": "The film's conduction edge less the substrate's.", "work_of_separation_J_per_m2": "The energy to part the interface into two relaxed slabs, with the film still strained.", "shortest_distance_across_A": "The shortest distance between an atom of the substrate and one of the film.", "interface_dipole_eV": "How far joining raises the film's levels against the substrate's, from where a common vacuum level puts them.", "standard_errors": "Rough allowances for tied endings, a field in a slab, charge in r²SCAN's bands or a semimetal's gap on the k-mesh. They aren't statistical, and leave out the method's own error."}, "search": ["the learned potential PET-MAD, with D3's dispersion, relaxed 32 placings, and has a work of separation of 1.34 J/m² for this one", "LuN ends, before relaxing and in one cell of its face, in LuN, LuN at 2.4 Å", "BaTiO₃ ends, before relaxing and in one cell of its face, in O, BaTiO at 1.4 Å, O₂ at 2.8 Å (the cut goes through a plane of O₂, and leaves it partly filled, with O)"], "other_endings": [], "bonding": "shortest distance across 2.18 Å (O–Lu, the film's atom first); contacts within 1.17 times their covalent radii and 0.7 Å of both atoms' shortest: O–Lu 6.0 per nm² at 2.18–2.48 Å, Ba–N 3.0 per nm² at 3.18 Å, Ba–Lu 3.0 per nm² at 3.51–3.67 Å", "structure": {"cell_A": [[6.669, 0.0, 0.0], [0.0, 10.004, 0.0], [0.0, 0.0, 56.0]], "symbols": "Lu N Lu N Lu N Lu N Lu N Lu N Lu N Lu N Lu N Lu N Lu N Lu N Lu N Lu N Lu N Lu N Lu N Lu N Lu N Lu N Lu N Lu N Lu N Lu N Lu N Lu N Lu N Lu N Lu N Lu N Lu N Lu N Lu N Lu N Lu N Lu N Lu N Lu N Lu N Lu N Lu N Lu N Lu N Lu N Lu N Lu N Lu N Lu N Lu N Lu N Lu N Lu N Lu N Lu N Lu N Lu N Lu N Lu N Lu N Lu N O Ba Ti O O O Ba Ti O O O Ba Ti O O O Ba Ti O O O Ba Ti O O O Ba Ti O O O Ba Ti O O O Ba Ti O O O Ba Ti O O O Ba Ti O O O Ba Ti O O O Ba Ti O O O Ba Ti O O O Ba Ti O O O Ba Ti O O O Ba Ti O O O Ba Ti O O O Ba Ti O O O Ba Ti O O O Ba Ti O O O Ba Ti O O", "substrate_atoms": 120, "positions_from_the_learned_potential_A": [[1.67, 1.67, 6.66], [3.34, 3.34, 6.66], [0.0, 10.0, 8.96], [1.67, 1.67, 8.94], [1.67, 1.67, 11.3], [3.33, 0.0, 11.3], [0.0, 0.0, 13.65], [1.67, 1.67, 13.65], [1.67, 1.67, 16.01], [0.0, 0.0, 16.01], [0.0, 0.0, 18.37], [1.67, 1.67, 18.37], [1.67, 1.67, 20.73], [0.0, 0.0, 20.73], [0.0, 0.0, 23.09], [1.67, 1.67, 23.09], [1.66, 1.67, 25.44], [0.0, 0.01, 25.44], [6.63, 0.01, 27.67], [1.66, 1.68, 27.8], [1.67, 5.0, 6.66], [3.34, 6.67, 6.66], [0.0, 3.33, 8.96], [1.67, 5.0, 8.94], [1.67, 5.0, 11.3], [3.33, 3.33, 11.3], [0.0, 3.33, 13.65], [1.67, 5.0, 13.65], [1.67, 5.0, 16.01], [0.0, 3.33, 16.01], [0.0, 3.33, 18.37], [1.67, 5.0, 18.37], [1.67, 5.0, 20.73], [0.0, 3.33, 20.73], [0.0, 3.33, 23.09], [1.67, 5.0, 23.09], [1.66, 5.02, 25.45], [6.67, 3.34, 25.43], [6.65, 3.32, 27.87], [1.72, 4.96, 27.7], [1.67, 8.34, 6.66], [3.34, 0.0, 6.66], [0.0, 6.67, 8.96], [1.67, 8.34, 8.94], [1.67, 8.34, 11.3], [3.33, 6.67, 11.3], [0.0, 6.67, 13.65], [1.67, 8.34, 13.65], [1.67, 8.34, 16.01], [0.0, 6.67, 16.01], [0.0, 6.67, 18.37], [1.67, 8.34, 18.37], [1.67, 8.34, 20.73], [0.0, 6.67, 20.73], [0.0, 6.67, 23.09], [1.67, 8.34, 23.09], [1.69, 8.32, 25.45], [0.01, 6.66, 25.42], [0.03, 6.68, 27.8], [1.63, 8.37, 27.71], [5.0, 1.67, 6.66], [0.0, 3.34, 6.66], [3.34, 10.0, 8.96], [5.0, 1.67, 8.94], [5.0, 1.67, 11.3], [6.67, 0.0, 11.3], [3.33, 0.0, 13.65], [5.0, 1.67, 13.65], [5.0, 1.67, 16.01], [3.33, 0.0, 16.01], [3.33, 0.0, 18.37], [5.0, 1.67, 18.37], [5.0, 1.67, 20.73], [3.33, 0.0, 20.73], [3.33, 0.0, 23.09], [5.0, 1.67, 23.09], [5.0, 1.67, 25.41], [3.32, 10.0, 25.4], [3.34, 9.99, 27.8], [4.95, 1.63, 27.61], [5.0, 5.0, 6.66], [0.0, 6.67, 6.66], [3.34, 3.33, 8.96], [5.0, 5.0, 8.94], [5.0, 5.0, 11.3], [6.67, 3.33, 11.3], [3.33, 3.33, 13.65], [5.0, 5.0, 13.65], [5.0, 5.0, 16.01], [3.33, 3.33, 16.01], [3.33, 3.33, 18.37], [5.0, 5.0, 18.37], [5.0, 5.0, 20.73], [3.33, 3.33, 20.73], [3.33, 3.33, 23.09], [5.0, 5.0, 23.09], [5.02, 5.02, 25.46], [3.33, 3.34, 25.44], [3.35, 3.34, 27.65], [4.99, 5.03, 27.75], [5.0, 8.34, 6.66], [0.0, 0.0, 6.66], [3.34, 6.67, 8.96], [5.0, 8.34, 8.94], [5.0, 8.34, 11.3], [6.67, 6.67, 11.3], [3.33, 6.67, 13.65], [5.0, 8.34, 13.65], [5.0, 8.34, 16.01], [3.33, 6.67, 16.01], [3.33, 6.67, 18.37], [5.0, 8.34, 18.37], [5.0, 8.34, 20.73], [3.33, 6.67, 20.73], [3.33, 6.67, 23.09], [5.0, 8.34, 23.09], [4.98, 8.31, 25.45], [3.34, 6.68, 25.43], [3.34, 6.68, 27.93], [5.06, 8.32, 27.73], [1.13, 6.3, 49.34], [5.6, 5.48, 48.32], [2.15, 5.69, 48.07], [1.26, 3.74, 48.16], [1.19, 6.29, 46.66], [3.46, 4.57, 46.81], [1.17, 3.89, 45.29], [4.46, 3.98, 45.34], [5.6, 5.45, 45.34], [3.41, 4.63, 43.91], [1.18, 6.29, 43.9], [5.6, 5.57, 42.48], [2.24, 5.66, 42.48], [1.15, 3.8, 42.48], [1.18, 6.29, 41.06], [3.41, 4.62, 41.05], [1.15, 3.9, 39.63], [4.47, 3.99, 39.63], [5.6, 5.46, 39.63], [3.41, 4.63, 38.21], [1.18, 6.29, 38.2], [5.6, 5.57, 36.78], [2.24, 5.66, 36.78], [1.15, 3.8, 36.78], [1.16, 6.35, 35.32], [3.39, 4.67, 35.34], [1.17, 3.92, 33.97], [4.44, 3.97, 33.96], [5.61, 5.47, 33.9], [3.4, 4.54, 32.56], [1.24, 6.32, 32.49], [5.31, 5.38, 31.02], [1.83, 5.6, 30.91], [1.32, 3.75, 30.99], [0.58, 6.45, 29.93], [3.35, 9.64, 49.34], [1.16, 8.82, 48.32], [4.37, 9.02, 48.07], [3.48, 7.07, 48.16], [3.42, 9.63, 46.66], [5.69, 7.9, 46.81], [3.39, 7.22, 45.29], [0.02, 7.32, 45.34], [1.15, 8.79, 45.34], [5.63, 7.96, 43.91], [3.41, 9.63, 43.9], [1.15, 8.9, 42.48], [4.47, 8.99, 42.48], [3.37, 7.13, 42.48], [3.41, 9.63, 41.06], [5.63, 7.96, 41.05], [3.37, 7.23, 39.63], [0.02, 7.33, 39.63], [1.15, 8.8, 39.63], [5.63, 7.96, 38.21], [3.41, 9.63, 38.2], [1.15, 8.9, 36.78], [4.47, 8.99, 36.78], [3.37, 7.13, 36.78], [3.38, 9.64, 35.35], [5.61, 8.0, 35.23], [3.39, 7.2, 33.94], [0.04, 7.26, 33.91], [1.13, 8.78, 33.81], [5.57, 7.84, 32.27], [3.52, 9.63, 32.56], [1.27, 8.78, 30.95], [4.6, 9.13, 31.2], [3.24, 6.62, 30.31], [3.43, 9.67, 29.95], [5.58, 2.97, 49.34], [3.38, 2.15, 48.32], [6.59, 2.35, 48.07], [5.7, 0.4, 48.16], [5.64, 2.96, 46.66], [1.24, 1.23, 46.81], [5.62, 0.55, 45.29], [2.24, 0.65, 45.34], [3.37, 2.12, 45.34], [1.18, 1.29, 43.91], [5.63, 2.96, 43.9], [3.37, 2.23, 42.48], [0.02, 2.33, 42.48], [5.6, 0.46, 42.48], [5.63, 2.96, 41.06], [1.18, 1.29, 41.05], [5.6, 0.56, 39.63], [2.24, 0.66, 39.63], [3.37, 2.13, 39.63], [1.18, 1.29, 38.21], [5.63, 2.96, 38.2], [3.37, 2.23, 36.78], [0.02, 2.33, 36.78], [5.6, 0.46, 36.78], [5.62, 2.97, 35.37], [1.19, 1.31, 35.28], [5.65, 0.56, 34.02], [2.29, 0.63, 33.95], [3.41, 2.11, 33.92], [1.3, 1.28, 32.41], [5.67, 2.96, 32.57], [3.43, 2.15, 31.03], [0.02, 2.32, 31.24], [5.82, 0.46, 31.06], [5.74, 2.97, 29.89]], "relaxed_positions_A": [[1.67, 1.67, 6.66], [3.34, 3.34, 6.66], [0.0, 10.0, 8.96], [1.67, 1.67, 8.94], [1.67, 1.67, 11.3], [3.33, 0.0, 11.3], [0.0, 0.0, 13.65], [1.67, 1.67, 13.65], [1.67, 1.67, 16.01], [0.0, 0.0, 16.01], [0.0, 0.0, 18.37], [1.67, 1.67, 18.37], [1.67, 1.67, 20.73], [0.0, 0.0, 20.73], [0.0, 0.0, 23.09], [1.67, 1.67, 23.09], [1.66, 1.67, 25.43], [0.0, 0.01, 25.45], [6.63, 0.02, 27.68], [1.65, 1.68, 27.82], [1.67, 5.0, 6.66], [3.34, 6.67, 6.66], [0.0, 3.33, 8.96], [1.67, 5.0, 8.94], [1.67, 5.0, 11.3], [3.33, 3.33, 11.3], [0.0, 3.33, 13.65], [1.67, 5.0, 13.65], [1.67, 5.0, 16.01], [0.0, 3.33, 16.01], [0.0, 3.33, 18.37], [1.67, 5.0, 18.37], [1.67, 5.0, 20.73], [0.0, 3.33, 20.73], [0.0, 3.33, 23.09], [1.67, 5.0, 23.09], [1.66, 5.02, 25.46], [6.67, 3.34, 25.44], [6.64, 3.32, 27.85], [1.73, 4.96, 27.74], [1.67, 8.34, 6.66], [3.34, 0.0, 6.66], [0.0, 6.67, 8.96], [1.67, 8.34, 8.94], [1.67, 8.34, 11.3], [3.33, 6.67, 11.3], [0.0, 6.67, 13.65], [1.67, 8.34, 13.65], [1.67, 8.34, 16.01], [0.0, 6.67, 16.01], [0.0, 6.67, 18.37], [1.67, 8.34, 18.37], [1.67, 8.34, 20.73], [0.0, 6.67, 20.73], [0.0, 6.67, 23.09], [1.67, 8.34, 23.09], [1.69, 8.33, 25.46], [0.0, 6.66, 25.44], [0.03, 6.7, 27.8], [1.63, 8.38, 27.74], [5.0, 1.67, 6.66], [0.0, 3.34, 6.66], [3.34, 10.0, 8.96], [5.0, 1.67, 8.94], [5.0, 1.67, 11.3], [6.67, 0.0, 11.3], [3.33, 0.0, 13.65], [5.0, 1.67, 13.65], [5.0, 1.67, 16.01], [3.33, 0.0, 16.01], [3.33, 0.0, 18.37], [5.0, 1.67, 18.37], [5.0, 1.67, 20.73], [3.33, 0.0, 20.73], [3.33, 0.0, 23.09], [5.0, 1.67, 23.09], [5.0, 1.67, 25.42], [3.32, 9.99, 25.41], [3.33, 10.01, 27.79], [4.94, 1.63, 27.62], [5.0, 5.0, 6.66], [0.0, 6.67, 6.66], [3.34, 3.33, 8.96], [5.0, 5.0, 8.94], [5.0, 5.0, 11.3], [6.67, 3.33, 11.3], [3.33, 3.33, 13.65], [5.0, 5.0, 13.65], [5.0, 5.0, 16.01], [3.33, 3.33, 16.01], [3.33, 3.33, 18.37], [5.0, 5.0, 18.37], [5.0, 5.0, 20.73], [3.33, 3.33, 20.73], [3.33, 3.33, 23.09], [5.0, 5.0, 23.09], [5.02, 5.03, 25.46], [3.32, 3.34, 25.44], [3.34, 3.35, 27.64], [4.98, 5.04, 27.78], [5.0, 8.34, 6.66], [0.0, 0.0, 6.66], [3.34, 6.67, 8.96], [5.0, 8.34, 8.94], [5.0, 8.34, 11.3], [6.67, 6.67, 11.3], [3.33, 6.67, 13.65], [5.0, 8.34, 13.65], [5.0, 8.34, 16.01], [3.33, 6.67, 16.01], [3.33, 6.67, 18.37], [5.0, 8.34, 18.37], [5.0, 8.34, 20.73], [3.33, 6.67, 20.73], [3.33, 6.67, 23.09], [5.0, 8.34, 23.09], [4.98, 8.32, 25.45], [3.34, 6.68, 25.46], [3.34, 6.68, 27.9], [5.05, 8.32, 27.77], [1.18, 6.25, 49.29], [5.65, 5.43, 48.27], [2.19, 5.64, 48.01], [1.3, 3.68, 48.1], [1.24, 6.24, 46.61], [3.51, 4.51, 46.76], [1.22, 3.83, 45.24], [4.51, 3.93, 45.29], [5.64, 5.4, 45.29], [3.45, 4.57, 43.86], [1.23, 6.24, 43.85], [5.64, 5.51, 42.43], [2.29, 5.61, 42.43], [1.2, 3.74, 42.43], [1.23, 6.24, 41.01], [3.46, 4.57, 41.0], [1.2, 3.84, 39.58], [4.51, 3.94, 39.58], [5.64, 5.41, 39.58], [3.45, 4.57, 38.16], [1.23, 6.24, 38.15], [5.64, 5.51, 36.73], [2.29, 5.61, 36.73], [1.2, 3.74, 36.73], [1.21, 6.29, 35.31], [3.44, 4.6, 35.33], [1.22, 3.88, 33.91], [4.5, 3.94, 33.92], [5.64, 5.42, 33.89], [3.45, 4.51, 32.55], [1.25, 6.28, 32.48], [5.29, 5.36, 30.93], [1.83, 5.61, 30.85], [1.33, 3.74, 31.03], [0.57, 6.47, 29.94], [3.4, 9.59, 49.29], [1.2, 8.76, 48.27], [4.42, 8.97, 48.01], [3.53, 7.02, 48.1], [3.46, 9.57, 46.61], [5.73, 7.85, 46.76], [3.44, 7.17, 45.24], [0.07, 7.27, 45.29], [1.2, 8.73, 45.29], [5.68, 7.91, 43.86], [3.46, 9.57, 43.85], [1.2, 8.85, 42.43], [4.51, 8.94, 42.43], [3.42, 7.08, 42.43], [3.45, 9.57, 41.01], [5.68, 7.91, 41.0], [3.42, 7.18, 39.58], [0.07, 7.27, 39.58], [1.2, 8.74, 39.58], [5.68, 7.91, 38.16], [3.46, 9.57, 38.15], [1.2, 8.85, 36.73], [4.51, 8.94, 36.73], [3.42, 7.08, 36.73], [3.42, 9.59, 35.33], [5.65, 7.95, 35.21], [3.41, 7.15, 33.88], [0.06, 7.24, 33.82], [1.17, 8.74, 33.8], [5.62, 7.81, 32.28], [3.54, 9.55, 32.53], [1.27, 8.79, 30.87], [4.59, 9.08, 31.12], [3.23, 6.72, 30.38], [3.42, 9.73, 29.95], [5.62, 2.92, 49.29], [3.43, 2.09, 48.27], [6.64, 2.3, 48.01], [5.75, 0.35, 48.1], [5.69, 2.9, 46.61], [1.29, 1.18, 46.76], [5.66, 0.5, 45.24], [2.29, 0.6, 45.29], [3.42, 2.06, 45.29], [1.23, 1.24, 43.86], [5.68, 2.9, 43.85], [3.42, 2.18, 42.43], [0.07, 2.27, 42.43], [5.64, 0.41, 42.43], [5.68, 2.9, 41.01], [1.23, 1.24, 41.0], [5.64, 0.51, 39.58], [2.29, 0.6, 39.58], [3.42, 2.07, 39.58], [1.23, 1.24, 38.16], [5.68, 2.9, 38.15], [3.42, 2.18, 36.73], [0.07, 2.27, 36.73], [5.64, 0.41, 36.73], [5.67, 2.91, 35.35], [1.23, 1.26, 35.25], [5.69, 0.5, 33.95], [2.32, 0.59, 33.89], [3.45, 2.05, 33.89], [1.34, 1.23, 32.38], [5.71, 2.91, 32.56], [3.45, 2.15, 30.95], [0.05, 2.31, 31.2], [5.81, 0.42, 31.05], [5.77, 2.97, 29.88]], "largest_force_eV_per_A": 0.04}, "notes_on_the_results": {"warnings": ["The slab of LuN carries a field, by which its levels are put 0.17 eV higher at the interface than in its middle. The values are less sure for that.", "The slab of BaTiO₃ carries a field, by which its levels are put 0.16 eV lower at the interface than in its middle. The values are less sure for that.", "In the slab of BaTiO₃, the elements' potentials have shifted from the bulk's by amounts that differ by 0.29 eV, and their mean places its edges.", "BaTiO₃'s bare levels, and so the dipole, are those of its partly filled plane, and may be far from a real surface's. So may the line-up, where the crystals hardly bond.", "In r²SCAN's narrower gaps the two crystals' bands overlap, so charge that passes between them may make the offsets too small."]}, "run_times": ["structure search with the learned potential PET-MAD and D3 (225 atoms): 314 s on 16 vCPUs (Intel Xeon).", "r²SCAN+rVV10 potentials and edges of a bulk crystal in our DFT code (2 atoms): 7 s on 16 vCPUs (AMD EPYC).", "HSE06 band edges of a bulk crystal in our DFT code (2 atoms): 9 s on 16 vCPUs (AMD EPYC).", "r²SCAN+rVV10 potentials and edges of a bulk crystal in our DFT code (5 atoms): 17 s on 16 vCPUs (Intel Xeon).", "HSE06 band edges of a bulk crystal in our DFT code (5 atoms): 19 s on 16 vCPUs (Intel Xeon).", "r²SCAN+rVV10 relaxation of a slab in our DFT code, 3 runs (120 to 225 atoms): 841 to 9,334 s each on 16 vCPUs (Intel Xeon).", "r²SCAN+rVV10 single point of a slab in our DFT code, 2 runs (120 to 225 atoms): 411 to 2,759 s each on 16 vCPUs (Intel Xeon).", "r²SCAN+rVV10 relaxation of a slab in our DFT code (105 atoms): 156 s on 16 vCPUs (Intel Xeon).", "r²SCAN+rVV10 single point of a slab in our DFT code (105 atoms): 113 s on 16 vCPUs (Intel Xeon)."]}